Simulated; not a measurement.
{"title": "Ordered monolayers of R–NH₂ (R = phenyl) on bare monoclinic ZrO₂(001)", "method": "Plane-wave PAW DFT in VASP 6.6.1, at 0 K with no vibrations. rev-vdW-DF2 relaxed the structures, and r²SCAN+rVV10, optB88-vdW and BEEF-vdW are single points on those. The three vdW-DFs use VASP's recommended PAW datasets at 500 eV, and r²SCAN+rVV10 harder ones at 600 eV. The single points have real-space projectors, a dipole correction and on a metal a finer mesh of k-points than the relaxations. Smearing is Gaussian, of 0.15 eV on a metal and otherwise 0.03, and energies are extrapolated to none. At each density, rigid molecules with extended chains were packed from random starts, the learned potential PET-MAD-S with D3 relaxed and varied the best of those, and DFT relaxed the lowest few. The free molecule is the lowest of up to four conformers, with its chain extended. A second search on the potential began from the lowest arrangements of the heads and their protons that it had found with ethyl tails.", "known_errors": "This kind of calculation missed our marks against measured monolayers, each of which was compared at its measured density, or else at the one with the lowest energy per molecule. For 33 layers the change of work function was off by 0.5 to 0.6 eV (69 to 87%, by the functional), mostly too negative, which is about as poor as guessing one value. Only 8 of those were measured from a clean face, and there rev-vdW-DF2 was off by 0.4 eV (56%). The tilts of 22 were off by 23° (109%), mostly too large. The thicknesses of 13 were off by 18%, and the densities of 18 by 19%, both mostly too small. The energies are unchecked. A second, harder search of 55 random layers found a packing over 0.1 eV lower for 3 of them, by up to 0.3 eV (16%). It moved their changes of work function, which depend strongly on the packing, by about 0.14 eV (12%) on average, and by up to 1.6 eV. Finer k-points moved 16 layers' energies by at most 0.02 eV (0.3% on average). The layer is a perfect crystal with at most three molecules in its cell, on a flat face. So small a cell can space the heads unevenly, which overstates a layer's crowding. A real layer has disordered chains, domains and pinholes, and may rebuild the face, as thiolates do on Cu, Ag and Au by binding adatoms. The search started from the stated form of the head, with acidic protons free to move, so another form may be lower. No barrier to forming the layer, or to its falling apart, was calculated. The energies leave out the entropy that a gas loses on binding, and any solvent, so they don't by themselves say which density forms. ", "face": {"name": "bare monoclinic ZrO₂(001)", "made": "The slab was cut from the bulk crystal, with 4 trilayers, of which the lowest is held. Its back is bare and relaxed. It keeps the lattice constants of r²SCAN+rVV10, and was relaxed again in each layer's own cell.", "reference": "In some cells the clean face takes another form, which in rev-vdW-DF2 lowers its energy by 0.14 eV per nm², and changes its work function by +0.34 eV. The energies and changes of work function all count from that form, whose gain per area and vacuum level are from runs in one such cell."}, "molecule": {"formula": "C₆H₇N", "smiles": "Nc1ccccc1", "R": "phenyl"}, "equation": "R–NH₂ → RNH₂*", "notation": "* marks what is on the face, and a negative energy is downhill from the clean face and the gas. A tilt is from the face's normal, and the thickness runs from the clean face's highest atom to each molecule's highest, both other than H, and is averaged over the cell's molecules. The change of work function is that of the vacuum level over the face, against that under the slab. It leaves out band bending.", "layers": [{"molecules_per_nm²": 3.73, "area_per_molecule_Å²": 26.8, "molecules_in_the_cell": 1, "k_points": "3×3", "energy_of_the_equation_per_molecule_eV": {"rev-vdW-DF2": -1.52, "r²SCAN+rVV10": -1.63, "optB88-vdW": -1.76, "BEEF-vdW": -1.17}, "energy_per_area_in_rev-vdW-DF2_eV_per_nm²": -5.7, "change_of_work_function_eV": {"rev-vdW-DF2": -2.01, "r²SCAN+rVV10": -2.05, "optB88-vdW": -2.02, "BEEF-vdW": -2.02}, "tilt_of_each_tail_degrees": [36], "thickness_Å": 4.6, "each_molecule's_bonds_to_the_face_Å": ["N–Zr 2.43"], "packings_relaxed_with_the_potential": 209, "DFT's_other_packings_above_it_eV_per_molecule": [0.13, 0.18]}, {"molecules_per_nm²": 2.48, "area_per_molecule_Å²": 40.2, "molecules_in_the_cell": 2, "k_points": "2×3", "energy_of_the_equation_per_molecule_eV": {"rev-vdW-DF2": -1.57, "r²SCAN+rVV10": -1.67, "optB88-vdW": -1.78, "BEEF-vdW": -1.22}, "energy_per_area_in_rev-vdW-DF2_eV_per_nm²": -3.9, "change_of_work_function_eV": {"rev-vdW-DF2": -1.63, "r²SCAN+rVV10": -1.65, "optB88-vdW": -1.64, "BEEF-vdW": -1.62}, "tilt_of_each_tail_degrees": [36, 41], "thickness_Å": 4.3, "each_molecule's_bonds_to_the_face_Å": ["N–Zr 2.36, C–Zr 2.97", "N–Zr 2.42"], "packings_relaxed_with_the_potential": 239, "DFT's_other_packings_above_it_eV_per_molecule": [0.1, 0.17], "notes_on_the_results": {"doubts": ["One of the face's O has moved by 1.7 Å under the layer, and the values include that change of the face."]}}], "between_the_densities": {"molecules_per_nm²_with_the_lowest_energy_per_molecule": {"rev-vdW-DF2": 2.48, "r²SCAN+rVV10": 2.48, "optB88-vdW": 2.48, "BEEF-vdW": 2.48}, "one_density_is_within_0.05_eV_of_the_lowest_in_every_method": true, "energy_of_each_added_molecule_eV": {"from 2.48 to 3.73 per nm²": {"rev-vdW-DF2": -1.4, "r²SCAN+rVV10": -1.5, "optB88-vdW": -1.7, "BEEF-vdW": -1.1}}, "note": "An added molecule's energy is a small difference between two layers, which magnifies their errors several times."}, "structure_of_one_layer": {"molecules_per_nm²": 3.73, "cell_Å": [[5.128, 0.0, 0.0], [0.0, 5.232, 0.0], [0.0, 0.0, 36.0]], "atoms_Å": ["O 4.07 3.73 1.00 held", "O 1.31 1.07 1.24 held", "Zr 2.83 5.00 1.90 held", "Zr 0.12 2.43 2.08 held", "O 1.55 3.73 2.69 held", "O 3.70 1.30 2.99 held", "O 3.97 3.99 3.61", "O 0.92 1.59 4.00", "Zr 2.51 2.83 4.51", "Zr 4.82 0.22 4.83", "O 1.27 4.21 5.32", "O 3.25 1.31 5.78", "O 3.65 3.87 6.24", "O 0.50 0.99 6.71", "Zr 2.11 4.99 7.17", "Zr 4.38 2.37 7.53", "O 0.89 3.58 7.95", "O 2.87 1.25 8.45", "O 3.26 3.94 8.97", "O 0.14 1.55 9.40", "Zr 1.66 2.80 9.85", "Zr 4.02 0.21 10.20", "O 0.59 4.26 10.71", "O 2.85 1.67 11.07", "N 3.27 4.33 12.23", "C 4.02 4.71 13.39", "C 3.66 5.85 14.12", "C 4.39 6.22 15.25", "C 5.49 5.45 15.65", "C 5.85 4.32 14.92", "C 5.12 3.95 13.79", "H 3.32 3.30 12.07", "H 2.28 4.61 12.30", "H 2.80 6.45 13.79", "H 4.11 7.11 15.81", "H 6.07 5.74 16.54", "H 6.71 3.71 15.23", "H 5.39 3.05 13.23"]}, "run_times": ["rev-vdW-DF2 relaxation of a molecule in VASP, with the learned potential PET-MAD-S choosing the steps (14 atoms): 173 s on 32 vCPUs (AMD EPYC).", "single points of a molecule in VASP, in rev-vdW-DF2, optB88-vdW, BEEF-vdW (14 atoms): 214 s on 32 vCPUs (AMD EPYC).", "single points of a molecule in VASP, in r²SCAN+rVV10 (14 atoms): 139 s on 32 vCPUs (AMD EPYC).", "search over packings with the learned potential PET-MAD-S and D3, 6 runs (34 to 38 atoms): 105 to 249 s each on 16 vCPUs (AMD EPYC, Intel Xeon).", "rev-vdW-DF2 relaxation in VASP, with the learned potential PET-MAD-S choosing the steps, 5 runs (24 to 38 atoms): 270 to 454 s each on 16 vCPUs (AMD EPYC, Intel Xeon).", "single points in VASP, in rev-vdW-DF2, optB88-vdW, BEEF-vdW, 2 runs (24 to 38 atoms): 325 to 408 s each on 16 vCPUs (AMD EPYC).", "single points in VASP, in r²SCAN+rVV10, 4 runs (24 to 100 atoms): 184 to 1,802 s each on 32 vCPUs (AMD EPYC).", "single points in VASP, in rev-vdW-DF2, with spin (38 atoms): 252 s on 16 vCPUs (Intel Xeon).", "search over packings with the learned potential PET-MAD-S and D3, 7 runs (92 to 100 atoms): 364 to 693 s each on 32 vCPUs (AMD EPYC, Intel Xeon).", "rev-vdW-DF2 relaxation in VASP, with the learned potential PET-MAD-S choosing the steps, 5 runs (72 to 100 atoms): 754 to 1,509 s each on 32 vCPUs (AMD EPYC, Intel Xeon).", "single points in VASP, in rev-vdW-DF2, optB88-vdW, BEEF-vdW, 2 runs (72 to 100 atoms): 792 to 910 s each on 32 vCPUs (AMD EPYC, Intel Xeon).", "single points in VASP, in rev-vdW-DF2, with spin (100 atoms): 910 s on 32 vCPUs (AMD EPYC)."]}